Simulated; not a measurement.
{"material": "Pnma Mg₂SiO₄(010) on Fm-3m YN(100)", "family": "junctions of semiconductors and insulators", "design": {"substrate": "YN", "film": "Mg2SiO4", "fit": 1}, "method": "One abrupt interface between two stoichiometric slabs in vacuum, at 0 K, with the film strained to the substrate. Indices are on the axes of each space group's standard setting. Each crystal was relaxed beforehand in r²SCAN+rVV10 in VASP. The learned potential PET-MAD ranked its faces and endings, and with D3 chose the arrangement, and but for magnetic metals and some other magnets set the film's thinning and inner displacements and each slab's far face, which DFT holds as they are. r²SCAN+rVV10 in our DFT code (PAW, 480 eV, dipole correction) relaxed up to 6 Å on each side of the interface, and the same atoms of each slab alone, for up to three pairs of endings. The values are those of the pair with the highest work of separation less the cost of its two cuts, which is the potential's less what the bare slabs gain in DFT. Band edges are those of the unstrained bulk crystals in HSE06, plus any spin–orbit shift from r²SCAN in VASP, lined up by the atoms' potentials in each slab's middle, and followed to the interface along any field there.", "check_against_measurements": {"summary": "The valence offsets were compared with published measurements on 103 pairs, whatever face was measured, and the conduction offsets on 40, many of them derived from measured gaps. They were 0.91 and 0.93 eV off (root mean square). Half of the valence offsets were within 0.38 eV, but 19 missed by over 1 eV, and the worst by 3.9 eV. Sorted afterwards, those with a face that is said to be made neutral by a partly filled plane, or with a warning of a field, did no better than predicting no change, and those with a gap of over 6 eV were about 1.2 eV off. The work and the dipole are unchecked. About a fifth of the library was added after this comparison: most of its magnets, ordered alloys and semimetals, every crystal of over 24 atoms, and those with Pr, Nd or a noble gas.", "properties": {"valence offset": {"bar": "missed, with a mean error in a change of 0.92 eV, against a bar of 0.35 and 1.76 for predicting no change", "least_change_taken_as_resolved": "0.95 eV"}, "conduction offset": {"bar": "missed, with a mean error in a change of 0.70 eV, against a bar of 0.35 and 1.42 for predicting no change", "least_change_taken_as_resolved": "0.95 eV"}}}, "known_limit": "Our DFT code often warns that a k-mesh, which is shifted off Γ, lacks the crystal's symmetry. For 107 bulk crystals with that warning, the HSE06 gaps were within 0.1 eV of VASP's. Its effect on the slabs is untested.", "warnings": ["Only those faces of Mg₂SiO₄ that have small cells were tried, so it may have one of lower energy.", "Nothing tests how far the two crystals would react in time, or whether this interface could be grown. Other faces, endings or oxygen contents can give very different values."], "caution": "Some of these results are doubtful; see the notes after them.", "substrate": {"formula": "YN", "space_group": "Fm-3m", "lattice_lengths_A": [4.887, 4.887, 4.887], "face": "(100)", "cells_in_the_ending": 1, "outer_planes_before_relaxing": "YN, YN at 2.4 Å", "on_the_relaxed_bare_face": "each element's outermost atom lies at a depth of 0.0 Å for Y and 0.0 Å for N", "hse06_gap_eV": 1.06, "r2scan_rvv10_gap_without_spin_orbit_coupling_eV": 0.55, "spin_orbit_coupling_included": true, "bare_ionisation_energy_eV": 4.0, "bare_electron_affinity_eV": 2.94}, "film": {"formula": "Mg2SiO4", "space_group": "Pnma", "lattice_lengths_A": [10.116, 5.941, 4.739], "face": "(010)", "cells_in_the_ending": 1, "outer_planes_before_relaxing": "MgO₂, Mg₂Si₂O₄ at 1.5 Å, Mg₂O₂ at 2.9 Å (the cut goes through a plane of Mg₂O₄, and leaves it partly filled, with MgO₂)", "on_the_relaxed_bare_face": "each element's outermost atom lies at a depth of 0.0 Å for O, 0.1 Å for Mg and 1.2 Å for Si", "note": "The lattice lengths are the unstrained crystal's, and the bare levels the strained film's.", "hse06_gap_eV": 6.78, "r2scan_rvv10_gap_without_spin_orbit_coupling_eV": 5.67, "spin_orbit_coupling_included": false, "bare_ionisation_energy_eV": 7.77, "bare_electron_affinity_eV": 0.99}, "fit": "1 cell of Mg₂SiO₄(010) on 4 of YN(100), with [001] along [001], in 47.8 Å² and 178 atoms; the film is strained by +3.1% and −3.4% in the plane and +0.4% along its normal", "values": {"valence_offset_eV": -3.43, "conduction_offset_eV": 2.29, "work_of_separation_J_per_m2": 1.31, "shortest_distance_across_A": 2.0, "interface_dipole_eV": 0.34, "alignment": "straddling (type I), with the lower conduction edge in YN and the higher valence edge in YN"}, "standard_errors": {}, "definitions": {"valence_offset_eV": "The film's valence edge less the substrate's.", "conduction_offset_eV": "The film's conduction edge less the substrate's.", "work_of_separation_J_per_m2": "The energy to part the interface into two relaxed slabs, with the film still strained.", "shortest_distance_across_A": "The shortest distance between an atom of the substrate and one of the film.", "interface_dipole_eV": "How far joining raises the film's levels against the substrate's, from where a common vacuum level puts them."}, "search": ["the learned potential PET-MAD, with D3's dispersion, relaxed 32 placings, and has a work of separation of 1.46 J/m² for this one", "YN ends, before relaxing and in one cell of its face, in YN, YN at 2.4 Å", "Mg₂SiO₄ ends, before relaxing and in one cell of its face, in MgO₂, Mg₂Si₂O₄ at 1.5 Å, Mg₂O₂ at 2.9 Å (the cut goes through a plane of Mg₂O₄, and leaves it partly filled, with MgO₂)"], "other_endings": [], "bonding": "shortest distance across 2.00 Å (Mg–N, the film's atom first); contacts within 1.17 times their covalent radii and 0.7 Å of both atoms' shortest: Mg–N 2.1 per nm² at 2.00 Å, O–Y 4.2 per nm² at 2.37–2.41 Å", "structure": {"cell_A": [[3.455, 3.455, 0.0], [-6.911, 6.911, 0.0], [0.0, 0.0, 60.48]], "symbols": "Y N Y N Y N Y N Y N Y N Y N Y N Y N Y N Y N Y N Y N Y N Y N Y N Y N Y N Y N Y N Y N Y N Y N Y N Y N Y N Y N Y N Y N Y N Y N Y N Y N Y N Y N Y N Y N Y N Y N Y N Mg O O Mg Mg Si Si O O O O O O Mg Mg O O Mg Mg Si Si O O O O O O Mg Mg O O Mg Mg Si Si O O O O O O Mg Mg O O Mg Mg Si Si O O O O O O Mg Mg O O Mg Mg Si Si O O O O O O Mg Mg O O Mg Mg Si Si O O O O O O Mg Mg O O Mg Mg Si Si O O O O O O Mg", "substrate_atoms": 80, "positions_from_the_learned_potential_A": [[-1.73, 5.18, 7.85], [-0.0, 6.91, 7.89], [-3.45, 3.46, 10.23], [-1.73, 5.18, 10.21], [-1.73, 5.18, 12.68], [-0.0, 3.46, 12.68], [-0.0, 6.91, 15.13], [-1.73, 5.18, 15.13], [-1.73, 5.18, 17.57], [-3.46, 6.91, 17.57], [-3.46, 3.46, 20.01], [-1.73, 5.18, 20.01], [-1.73, 5.18, 22.46], [-0.0, 3.46, 22.46], [-3.46, 3.46, 24.9], [-1.73, 5.18, 24.9], [-1.75, 5.2, 27.37], [-3.46, 6.91, 27.38], [-0.07, 6.94, 29.88], [-1.79, 5.15, 29.67], [-1.73, 8.64, 7.85], [-3.46, 6.91, 7.89], [-3.45, 6.91, 10.23], [-1.73, 8.64, 10.21], [-1.73, 8.64, 12.68], [-0.0, 6.91, 12.68], [-3.46, 6.91, 15.13], [-1.73, 8.64, 15.13], [-1.73, 8.64, 17.57], [-6.91, 6.91, 17.57], [-3.46, 6.91, 20.01], [-1.73, 8.64, 20.01], [-1.73, 8.64, 22.46], [-0.0, 6.91, 22.46], [-3.46, 6.91, 24.9], [-1.73, 8.64, 24.9], [-1.72, 8.63, 27.36], [-0.02, 0.02, 27.35], [-3.46, 6.91, 29.76], [-5.18, 5.18, 29.68], [-5.18, 8.64, 7.85], [3.45, 3.45, 7.89], [-6.91, 6.91, 10.23], [1.72, 1.73, 10.21], [1.73, 1.73, 12.68], [-3.46, 6.91, 12.68], [3.46, 3.46, 15.13], [-5.18, 8.64, 15.13], [1.73, 1.73, 17.57], [-0.0, 3.46, 17.57], [0.0, 0.0, 20.01], [1.73, 1.73, 20.01], [1.73, 1.73, 22.46], [-3.46, 6.91, 22.46], [0.0, 0.0, 24.9], [1.73, 1.73, 24.9], [-5.16, 8.62, 27.36], [0.0, 3.46, 27.38], [-6.85, 6.85, 29.85], [1.72, 1.75, 29.68], [1.73, 5.18, 7.85], [-0.0, 3.45, 7.89], [0.0, 3.46, 10.23], [1.72, 5.18, 10.21], [1.73, 5.18, 12.68], [3.46, 3.46, 12.68], [-0.0, 3.46, 15.13], [1.73, 5.18, 15.13], [1.73, 5.18, 17.57], [-0.0, 6.91, 17.57], [0.0, 3.46, 20.01], [1.73, 5.18, 20.01], [-1.73, 1.73, 22.46], [3.46, 3.46, 22.46], [0.0, 3.46, 24.9], [1.73, 5.18, 24.9], [-1.72, 1.73, 27.34], [0.0, 6.88, 27.35], [0.01, 3.48, 29.64], [-1.69, 1.75, 29.86], [-1.44, 2.1, 52.51], [-0.16, 0.56, 52.39], [-0.01, 6.13, 52.63], [1.83, 2.85, 50.92], [-3.57, 4.53, 51.28], [-5.92, 6.82, 51.4], [-0.33, 5.24, 51.32], [1.17, 4.64, 51.02], [-1.88, 8.76, 51.58], [-4.72, 7.88, 51.25], [-1.42, 4.02, 51.4], [-0.41, 6.33, 50.07], [-3.36, 9.99, 49.98], [-3.14, 7.9, 50.04], [-1.7, 2.71, 49.73], [0.43, 2.49, 49.54], [-3.13, 5.76, 49.64], [-1.42, 6.04, 48.3], [0.3, 0.74, 48.32], [-4.15, 5.8, 48.34], [0.48, 3.53, 48.28], [-1.09, 4.06, 48.3], [-4.63, 7.36, 48.31], [-1.85, 8.1, 48.35], [1.6, 4.71, 48.28], [-3.16, 5.79, 47.0], [0.48, 2.53, 47.0], [-1.62, 2.7, 46.81], [-3.35, 7.89, 46.81], [-3.53, 9.98, 46.62], [-0.26, 6.33, 46.63], [1.62, 2.85, 45.32], [-3.49, 4.66, 45.32], [-5.98, 6.56, 45.32], [-0.29, 5.34, 45.32], [1.29, 4.83, 45.32], [-2.01, 8.45, 45.32], [-4.79, 7.68, 45.32], [-1.42, 4.17, 45.32], [-0.26, 6.33, 44.02], [-3.53, 9.98, 44.02], [-3.34, 7.89, 43.83], [-1.62, 2.7, 43.83], [0.47, 2.53, 43.65], [-3.16, 5.79, 43.64], [-1.4, 6.02, 42.34], [0.25, 0.75, 42.34], [-4.17, 5.76, 42.34], [0.51, 3.53, 42.34], [-1.07, 4.04, 42.34], [-4.68, 7.33, 42.34], [-1.9, 8.1, 42.34], [1.64, 4.7, 42.34], [-3.16, 5.79, 41.04], [0.48, 2.53, 41.04], [-1.62, 2.7, 40.85], [-3.35, 7.89, 40.85], [-3.53, 9.98, 40.66], [-0.26, 6.33, 40.67], [1.62, 2.85, 39.36], [-3.49, 4.66, 39.36], [-5.98, 6.56, 39.36], [-0.29, 5.34, 39.36], [1.29, 4.83, 39.36], [-2.01, 8.45, 39.36], [-4.79, 7.68, 39.36], [-1.42, 4.17, 39.36], [-0.26, 6.33, 38.06], [-3.53, 9.98, 38.06], [-3.34, 7.89, 37.87], [-1.62, 2.7, 37.87], [0.47, 2.53, 37.68], [-3.16, 5.79, 37.68], [-1.4, 6.03, 36.41], [0.28, 0.73, 36.38], [-4.15, 5.79, 36.36], [0.48, 3.53, 36.4], [-1.09, 4.04, 36.37], [-4.65, 7.36, 36.36], [-1.86, 8.1, 36.34], [1.61, 4.7, 36.36], [-3.13, 5.79, 35.07], [0.43, 2.49, 35.12], [-1.65, 2.7, 34.88], [-3.2, 7.86, 34.7], [-3.42, 9.97, 34.7], [-0.31, 6.32, 34.7], [1.79, 2.81, 33.71], [-3.52, 4.54, 33.51], [-5.93, 6.7, 33.33], [-0.37, 5.31, 33.39], [1.14, 4.64, 33.5], [-1.89, 8.64, 33.22], [-4.78, 7.81, 33.41], [-1.49, 4.15, 33.36], [-0.19, 6.33, 32.14], [-0.17, 0.22, 32.22], [-1.52, 1.75, 31.85]], "relaxed_positions_A": [[-1.73, 5.18, 7.85], [-0.0, 6.91, 7.89], [-3.45, 3.46, 10.23], [-1.73, 5.18, 10.21], [-1.73, 5.18, 12.68], [0.0, 3.46, 12.68], [0.0, 6.91, 15.13], [-1.73, 5.18, 15.13], [-1.73, 5.18, 17.57], [-3.46, 6.91, 17.57], [-3.46, 3.46, 20.01], [-1.73, 5.18, 20.01], [-1.73, 5.18, 22.46], [0.0, 3.46, 22.46], [-3.46, 3.46, 24.9], [-1.73, 5.18, 24.9], [-1.75, 5.2, 27.35], [-3.46, 6.92, 27.38], [-0.07, 6.95, 29.86], [-1.79, 5.16, 29.66], [-1.73, 8.64, 7.85], [-3.46, 6.91, 7.89], [-3.45, 6.91, 10.23], [-1.73, 8.64, 10.21], [-1.73, 8.64, 12.68], [0.0, 6.91, 12.68], [-3.46, 6.91, 15.13], [-1.73, 8.64, 15.13], [-1.73, 8.64, 17.57], [-6.91, 6.91, 17.57], [-3.46, 6.91, 20.01], [-1.73, 8.64, 20.01], [-1.73, 8.64, 22.46], [0.0, 6.91, 22.46], [-3.46, 6.91, 24.9], [-1.73, 8.64, 24.9], [-1.73, 8.64, 27.34], [-0.01, 0.02, 27.33], [-3.46, 6.91, 29.75], [-5.18, 5.19, 29.67], [-5.18, 8.64, 7.85], [3.45, 3.45, 7.89], [-6.91, 6.91, 10.23], [1.72, 1.73, 10.21], [1.73, 1.73, 12.68], [-3.46, 6.91, 12.68], [3.46, 3.46, 15.13], [-5.18, 8.64, 15.13], [1.73, 1.73, 17.57], [0.0, 3.46, 17.57], [0.0, 0.0, 20.01], [1.73, 1.73, 20.01], [1.73, 1.73, 22.46], [-3.46, 6.91, 22.46], [0.0, 0.0, 24.9], [1.73, 1.73, 24.9], [-5.16, 8.63, 27.35], [0.0, 3.47, 27.39], [-6.85, 6.86, 29.84], [1.71, 1.76, 29.67], [1.73, 5.18, 7.85], [-0.0, 3.45, 7.89], [0.0, 3.46, 10.23], [1.72, 5.18, 10.21], [1.73, 5.18, 12.68], [3.46, 3.46, 12.68], [0.0, 3.46, 15.13], [1.73, 5.18, 15.13], [1.73, 5.18, 17.57], [0.0, 6.91, 17.57], [0.0, 3.46, 20.01], [1.73, 5.18, 20.01], [-1.73, 1.73, 22.46], [3.46, 3.46, 22.46], [0.0, 3.46, 24.9], [1.73, 5.18, 24.9], [-1.72, 1.74, 27.32], [0.0, 6.88, 27.34], [0.01, 3.48, 29.63], [-1.69, 1.76, 29.86], [-1.44, 2.1, 52.52], [-0.16, 0.55, 52.39], [-0.01, 6.12, 52.64], [1.83, 2.84, 50.93], [-3.57, 4.52, 51.29], [-5.92, 6.81, 51.4], [-0.32, 5.23, 51.33], [1.17, 4.63, 51.02], [-1.88, 8.75, 51.59], [-4.72, 7.87, 51.25], [-1.42, 4.01, 51.41], [-0.4, 6.32, 50.08], [-3.36, 9.98, 49.99], [-3.14, 7.89, 50.04], [-1.7, 2.7, 49.73], [0.43, 2.48, 49.55], [-3.13, 5.75, 49.64], [-1.42, 6.03, 48.3], [0.31, 0.73, 48.33], [-4.15, 5.79, 48.35], [0.48, 3.53, 48.29], [-1.09, 4.05, 48.31], [-4.63, 7.35, 48.32], [-1.85, 8.09, 48.36], [1.6, 4.7, 48.28], [-3.16, 5.78, 47.01], [0.48, 2.53, 47.01], [-1.62, 2.7, 46.82], [-3.34, 7.88, 46.82], [-3.53, 9.98, 46.63], [-0.26, 6.32, 46.63], [1.62, 2.84, 45.33], [-3.49, 4.65, 45.33], [-5.98, 6.55, 45.33], [-0.29, 5.33, 45.33], [1.29, 4.82, 45.33], [-2.01, 8.44, 45.33], [-4.79, 7.67, 45.33], [-1.42, 4.16, 45.33], [-0.26, 6.32, 44.03], [-3.53, 9.98, 44.03], [-3.34, 7.88, 43.84], [-1.62, 2.7, 43.84], [0.48, 2.53, 43.65], [-3.16, 5.78, 43.65], [-1.4, 6.01, 42.35], [0.25, 0.74, 42.35], [-4.17, 5.75, 42.35], [0.51, 3.52, 42.35], [-1.07, 4.03, 42.35], [-4.68, 7.32, 42.35], [-1.9, 8.09, 42.35], [1.64, 4.69, 42.35], [-3.16, 5.78, 41.05], [0.48, 2.53, 41.05], [-1.62, 2.7, 40.86], [-3.34, 7.88, 40.86], [-3.53, 9.98, 40.67], [-0.26, 6.32, 40.67], [1.62, 2.84, 39.37], [-3.49, 4.65, 39.37], [-5.98, 6.55, 39.37], [-0.29, 5.33, 39.37], [1.29, 4.82, 39.37], [-2.01, 8.44, 39.37], [-4.79, 7.67, 39.37], [-1.42, 4.16, 39.37], [-0.26, 6.32, 38.06], [-3.53, 9.98, 38.07], [-3.34, 7.88, 37.88], [-1.62, 2.7, 37.88], [0.48, 2.53, 37.69], [-3.16, 5.78, 37.69], [-1.4, 6.02, 36.41], [0.28, 0.73, 36.38], [-4.15, 5.78, 36.37], [0.48, 3.52, 36.4], [-1.09, 4.03, 36.38], [-4.65, 7.35, 36.37], [-1.85, 8.09, 36.35], [1.61, 4.68, 36.37], [-3.12, 5.77, 35.08], [0.43, 2.48, 35.12], [-1.65, 2.69, 34.89], [-3.2, 7.86, 34.71], [-3.43, 9.96, 34.71], [-0.3, 6.3, 34.7], [1.79, 2.79, 33.7], [-3.52, 4.53, 33.51], [-5.93, 6.68, 33.34], [-0.36, 5.3, 33.39], [1.14, 4.63, 33.48], [-1.89, 8.62, 33.24], [-4.77, 7.8, 33.42], [-1.48, 4.12, 33.35], [-0.2, 6.33, 32.15], [-0.16, 0.21, 32.22], [-1.49, 1.78, 31.86]], "largest_force_eV_per_A": 0.044}, "notes_on_the_results": {"warnings": ["Mg₂SiO₄'s bare levels, and so the dipole, are those of its partly filled plane, and may be far from a real surface's. So may the line-up, where the crystals hardly bond."]}, "run_times": ["structure search with the learned potential PET-MAD and D3 (178 atoms): 270 s on 16 vCPUs (Intel Xeon).", "r²SCAN+rVV10 potentials and edges of a bulk crystal in our DFT code, 2 runs (2 to 28 atoms): 4 to 7 s each on 16 vCPUs (AMD EPYC, Intel Xeon).", "HSE06 band edges of a bulk crystal in our DFT code, 2 runs (2 to 28 atoms): 5 to 14 s each on 16 vCPUs (AMD EPYC, Intel Xeon).", "r²SCAN+rVV10 relaxation of a slab in our DFT code, 3 runs (80 to 178 atoms): 57 to 263 s each on 16 vCPUs (Intel Xeon).", "r²SCAN+rVV10 single point of a slab in our DFT code, 3 runs (80 to 178 atoms): 42 to 124 s each on 16 vCPUs (AMD EPYC, Intel Xeon)."]}